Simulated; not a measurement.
{"formula": "RbNaReH9", "space_group": "Pnma", "property": "Bader charges", "method": {"name": "r²SCAN, with Bader's analysis of the density", "program": "our DFT code", "known_error": "In our tests on over 100 crystals, our DFT code's and VASP's mean charges of an element differed by 0.01 e in the median, and by about 0.3 e at most, in perchlorates, where our DFT code's match a calculation with all the electrons."}, "notes": ["Sites are numbered by element in the order of the structure's list, and are given only where an element's atoms differ by 0.05 e or more.", "A Bader charge is not an oxidation state: in a salt it's usually smaller, and in an alloy it also counts how the atoms share the space.", "Our own script averages the atoms' charges, and gives any maximum of the density on a bond between two like atoms of a non-metal or metalloid to those atoms.", "The values leave out spin–orbit coupling.", "The remaining notes are on the crystal's structure and ground state.", "The gap in r²SCAN is typically 20 to 30% too narrow, by our tests.", "With spin–orbit coupling a gap in r²SCAN is usually too narrow, so it needn't be nearer the real one than the gap without."], "structure": {"cell": {"a": 9.413, "b": 5.567, "c": 10.081}, "sites": [["Rb", "4c", 0.021, 0.25, 0.1751], ["Na", "4c", 0.1347, 0.25, 0.5764], ["Re", "4c", 0.279, 0.25, 0.8852], ["H", "4c", 0.1029, 0.25, 0.8654], ["H", "4c", 0.3392, 0.25, 0.042], ["H", "4c", 0.3869, 0.25, 0.755], ["H", "8d", 0.0926, 0.5377, 0.4016], ["H", "8d", 0.2008, 0.0271, 0.9739], ["H", "8d", 0.2315, 0.0373, 0.7734]], "relaxed_in": "r²SCAN", "starting_structure": "a guess, made by putting other elements into another crystal's structure, and relaxing or resizing it with learned potentials"}, "values": {"mean_charges_e": {"Rb": 0.84, "Na": 0.88, "Re": 1.22, "H": -0.33}, "charges_of_unlike_sites_e": {"H1": -0.27, "H2": -0.29, "H3": -0.26, "H4": -0.37, "H5": -0.35, "H6": -0.34}, "mean_basin_volumes_Å3": {"Rb": 27.2, "Na": 9.8, "Re": 13.4, "H": 9.1}}, "ground_state": {"method": "r²SCAN", "program": "our DFT code", "energy_above_hull_meV_per_atom": 0, "magnetic_order": "none"}, "run_times": {"this_property": ["Our DFT code, r²SCAN single point with Bader charges (48 atoms, 90 k-points): 24 s on 16 vCPUs (Intel Xeon)."]}}